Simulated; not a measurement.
{"formula": "Sr3Ga2S6", "space_group": "C2/c", "property": "effective masses", "method": {"name": "r²SCAN without spin–orbit coupling or phonons, as the bare bands' conductivity masses, averaged over each edge's carriers at 300 K", "program": "The DFT code and BoltzTraP2 26.3.1", "known_error": "In our tests against HSE06 with spin–orbit coupling, r²SCAN's mean masses were 8% off for the electrons of 12 semiconductors and 13% off for the holes of nine, which were mostly too light."}, "notes": ["A carrier's mass is the harmonic mean over directions.", "The distance to the next band is the least at one k-point, among the states within 0.1 eV of the edge.", "The remaining notes are on the crystal's structure and ground state.", "The gap in r²SCAN is typically 20 to 30% too narrow, by our tests."], "values": {"electron_mass_mₑ": 0.85, "electron_masses_by_direction_mₑ": {"along b": 0.51, "at 19° from [101]": 0.78, "at 19° from [10−1]": 3.5}, "electron_density_of_states_mass_mₑ": 1.0, "effective_density_of_conduction_states_at_300_K_per_cm3": 2.6e+19, "conduction_bottom_at": "Γ", "distance_to_the_next_conduction_band_eV": 0.19, "hole_mass_mₑ": 1.5, "hole_masses_by_direction_mₑ": {"at 8° from c": 0.82, "along b": 2.1, "at 8° from the normal to the bc plane": 3.3}, "hole_density_of_states_mass_mₑ": 1.6, "effective_density_of_valence_states_at_300_K_per_cm3": 4.8e+19, "valence_top_at": "Γ", "distance_to_the_next_valence_band_eV": 0.12}, "structure": {"cell": {"a": 8.843, "b": 13.969, "c": 8.815, "beta": 90.31}, "sites": [["Sr", "4e", 0, 0.032, 0.25], ["Sr", "8f", 0.0962, 0.3643, 0.0042], ["Ga", "8f", 0.1819, 0.1615, 0.569], ["S", "8f", 0.0665, 0.139, 0.9672], ["S", "8f", 0.1768, 0.4529, 0.3257], ["S", "8f", 0.2093, 0.3118, 0.6691]], "relaxed_in": "r²SCAN", "starting_structure": "a guess, made by putting other elements into another crystal's structure, and relaxing or resizing it with learned potentials"}, "ground_state": {"method": "r²SCAN", "program": "dft", "energy_above_hull_meV_per_atom": 52, "magnetic_order": "none"}, "run_times": {"this_property": ["r²SCAN single point with band energies, 6 runs (22 atoms, 16 k-points): from 16 s (bands at 32 k-points) to 41 s (bands at 320 k-points) on 16 vCPUs (AMD EPYC), summing to 2.8 min.", "BoltzTraP2, band interpolation and Boltzmann transport (22 atoms, 8 bands, 511 irreducible k-points): 14 s on 4 vCPUs (AMD EPYC).", "Together these used 46 vCPU-minutes."]}}